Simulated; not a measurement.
{"series": "S replaced by Cl, on a monolayer of MoS₂", "what_changes": "the coverage", "about": "These values are gathered from the members' own records, and the series may have further members that aren't given here. A pair of members is compared in the methods that have both. The methods disagree on it if two put it in opposite orders, each by more than any stated margin, and it's otherwise too close to tell if one is within that margin. Signs are counted likewise. A percentage is null where the mean size is within the margin. Agreement between methods doesn't show that they're right.", "quantities": [{"quantity": "the mean energy of S(surface) + HCl(g) + 1/2 H₂(g) → Cl(surface) + H₂S(g), in eV", "methods_and_checks": ["r²SCAN+rVV10, on the lowest structures that a search on learned potentials and DFT's relaxations found. A mean or a change counts from the starting surface. RPBE, rev-vdW-DF2 and HSE06 are single points on the r²SCAN+rVV10 structures and lattice, and of those only rev-vdW-DF2 has dispersion. The cell keeps the untreated lattice, so a modified layer can be strained. Energies have no zero-point, thermal or spin–orbit terms, and none is a barrier. These values haven't been checked against measurements."], "members": [{"member": "1.4 per nm², or 1/8 for each (1×1) cell of the unreconstructed face", "note": "The added atoms lie on the surface, and break none of its back bonds.", "r²SCAN+rVV10": 1.68, "RPBE": 1.83, "rev-vdW-DF2": 1.82, "HSE06": 1.72}, {"member": "2.9 per nm², or 1/4 for each (1×1) cell of the unreconstructed face", "note": "The added atoms lie on the surface, and break none of its back bonds.", "r²SCAN+rVV10": 1.66, "RPBE": 1.75, "rev-vdW-DF2": 1.73, "HSE06": 1.72}, {"member": "5.7 per nm², or 1/2 for each (1×1) cell of the unreconstructed face", "note": "Back bonds broken in the cell, besides those of the atoms that were exchanged: 8. Added atoms that lie beneath a neighbour: 0. New bonds among the surface's own atoms: 8 Mo–S. Its top atoms all lie about 1.7 Å to the side of the S atoms' starting places, and its shortest Mo–Mo distance is 2.68 Å, against 3.17 at first, so this is another phase of the sheet. Its own record lists a doubt.", "r²SCAN+rVV10": 1.48, "RPBE": 1.67, "rev-vdW-DF2": 1.61, "HSE06": 1.55}, {"member": "8.6 per nm², or 3/4 for each (1×1) cell of the unreconstructed face", "note": "Back bonds broken in the cell, besides those of the atoms that were exchanged: 4. Added atoms that lie beneath a neighbour: 0. New bonds among the surface's own atoms: 4 Mo–S. Its top atoms all lie about 1.7 Å to the side of the S atoms' starting places, and its shortest Mo–Mo distance is 2.65 Å, against 3.17 at first, so this is another phase of the sheet.", "r²SCAN+rVV10": 1.16, "RPBE": 1.35, "rev-vdW-DF2": 1.31, "HSE06": 1.2}, {"member": "11.5 per nm², or 1 for each (1×1) cell of the unreconstructed face", "note": "The added atoms lie on the surface, and break none of its back bonds. Its top atoms all lie about 1.8 Å to the side of the S atoms' starting places, and its shortest Mo–Mo distance is 2.69 Å, against 3.17 at first, so this is another phase of the sheet.", "r²SCAN+rVV10": 1.04, "RPBE": 1.19, "rev-vdW-DF2": 1.15, "HSE06": 1.08}], "agreement": {"margin": 0.03, "all methods": {"on_each_member's_sign": {"agree": 5, "disagree": 0}, "on_each_pair's_order": {"agree": 9, "disagree": 0, "too_close_to_tell": 1}}, "RPBE against r²SCAN+rVV10": {"on_each_member's_sign": {"agree": 5, "disagree": 0}, "on_each_pair's_order": {"agree": 9, "disagree": 0, "too_close_to_tell": 1}, "mean_difference": 0.154, "mean_absolute_difference_as_percent_of_the_mean_size": 11.0, "mean_absolute_difference_in_changes_between_members_as_percent_of_their_mean_size": 13.5}, "rev-vdW-DF2 against r²SCAN+rVV10": {"on_each_member's_sign": {"agree": 5, "disagree": 0}, "on_each_pair's_order": {"agree": 9, "disagree": 0, "too_close_to_tell": 1}, "mean_difference": 0.12, "mean_absolute_difference_as_percent_of_the_mean_size": 8.5, "mean_absolute_difference_in_changes_between_members_as_percent_of_their_mean_size": 10.7}, "HSE06 against r²SCAN+rVV10": {"on_each_member's_sign": {"agree": 5, "disagree": 0}, "on_each_pair's_order": {"agree": 9, "disagree": 0, "too_close_to_tell": 1}, "mean_difference": 0.05, "mean_absolute_difference_as_percent_of_the_mean_size": 3.6, "mean_absolute_difference_in_changes_between_members_as_percent_of_their_mean_size": 4.5}}}, {"quantity": "the rise of the vacuum level over the slab's inside, in eV", "methods_and_checks": [{"for": ["1.4 per nm², or 1/8 for each (1×1) cell of the unreconstructed face", "2.9 per nm², or 1/4 for each (1×1) cell of the unreconstructed face", "11.5 per nm², or 1 for each (1×1) cell of the unreconstructed face"], "about": "r²SCAN+rVV10, on the lowest structures that a search on learned potentials and DFT's relaxations found. A mean or a change counts from the starting surface. RPBE, rev-vdW-DF2 and HSE06 are single points on the r²SCAN+rVV10 structures and lattice, and of those only rev-vdW-DF2 has dispersion. The cell keeps the untreated lattice, so a modified layer can be strained. Energies have no zero-point, thermal or spin–orbit terms, and none is a barrier. These values haven't been checked against measurements."}, {"for": ["5.7 per nm², or 1/2 for each (1×1) cell of the unreconstructed face", "8.6 per nm², or 3/4 for each (1×1) cell of the unreconstructed face"], "about": "r²SCAN+rVV10, on the lowest structures that a search on learned potentials and DFT's relaxations found. A mean or a change counts from the starting surface. RPBE, rev-vdW-DF2 and HSE06 are single points on the r²SCAN+rVV10 structures and lattice, and of those only rev-vdW-DF2 has dispersion. The cell keeps the untreated lattice, so a modified layer can be strained. Energies have no zero-point, thermal or spin–orbit terms, and none is a barrier. These values haven't been checked against measurements. A rebuilt layer's shift of levels depends on the structure that its search ended in, which all the methods share. In 76 such layers a second search moved it by a mean 22% (0.24 eV) in r²SCAN+rVV10, and by up to 2 eV, with a change of sign. It moved 78 plain overlayers' shifts by a mean 4%, and seven of those by 0.05 to 0.5 eV."}], "members": [{"member": "1.4 per nm², or 1/8 for each (1×1) cell of the unreconstructed face", "r²SCAN+rVV10": -0.09, "RPBE": -0.09, "rev-vdW-DF2": -0.08, "HSE06": -0.1}, {"member": "2.9 per nm², or 1/4 for each (1×1) cell of the unreconstructed face", "r²SCAN+rVV10": -0.13, "RPBE": -0.13, "rev-vdW-DF2": -0.12, "HSE06": -0.12}, {"member": "5.7 per nm², or 1/2 for each (1×1) cell of the unreconstructed face", "note": "Its top atoms all lie about 1.7 Å to the side of the S atoms' starting places, and its shortest Mo–Mo distance is 2.68 Å, against 3.17 at first, so this is another phase of the sheet. Its own record lists a doubt.", "r²SCAN+rVV10": -0.66, "RPBE": -0.63, "rev-vdW-DF2": -0.62, "HSE06": -0.69}, {"member": "8.6 per nm², or 3/4 for each (1×1) cell of the unreconstructed face", "note": "Its top atoms all lie about 1.7 Å to the side of the S atoms' starting places, and its shortest Mo–Mo distance is 2.65 Å, against 3.17 at first, so this is another phase of the sheet.", "r²SCAN+rVV10": -0.92, "RPBE": -0.87, "rev-vdW-DF2": -0.85, "HSE06": -0.94}, {"member": "11.5 per nm², or 1 for each (1×1) cell of the unreconstructed face", "note": "Its top atoms all lie about 1.8 Å to the side of the S atoms' starting places, and its shortest Mo–Mo distance is 2.69 Å, against 3.17 at first, so this is another phase of the sheet.", "r²SCAN+rVV10": -1.21, "RPBE": -1.17, "rev-vdW-DF2": -1.16, "HSE06": -1.25}], "agreement": {"margin": 0.03, "all methods": {"on_each_member's_sign": {"agree": 5, "disagree": 0}, "on_each_pair's_order": {"agree": 9, "disagree": 0, "too_close_to_tell": 1}}, "RPBE against r²SCAN+rVV10": {"on_each_member's_sign": {"agree": 5, "disagree": 0}, "on_each_pair's_order": {"agree": 10, "disagree": 0}, "mean_difference": 0.024, "mean_absolute_difference_as_percent_of_the_mean_size": 4.0, "mean_absolute_difference_in_changes_between_members_as_percent_of_their_mean_size": 4.6}, "rev-vdW-DF2 against r²SCAN+rVV10": {"on_each_member's_sign": {"agree": 5, "disagree": 0}, "on_each_pair's_order": {"agree": 10, "disagree": 0}, "mean_difference": 0.036, "mean_absolute_difference_as_percent_of_the_mean_size": 6.0, "mean_absolute_difference_in_changes_between_members_as_percent_of_their_mean_size": 5.3}, "HSE06 against r²SCAN+rVV10": {"on_each_member's_sign": {"agree": 5, "disagree": 0}, "on_each_pair's_order": {"agree": 9, "disagree": 0, "too_close_to_tell": 1}, "mean_difference": -0.018, "mean_absolute_difference_as_percent_of_the_mean_size": 3.7, "mean_absolute_difference_in_changes_between_members_as_percent_of_their_mean_size": 4.0}}}, {"quantity": "the energy to take off SCl₂(g), in eV", "methods_and_checks": ["r²SCAN+rVV10. Each value is one local removal from the lowest structure that a search found, with ligands from within 5 Å. What stays behind was only relaxed, so a value is an upper bound, and can jump by several eV between members with the atom that was within reach and how well its hole heals. All the methods share those structures, so their agreement doesn't make such a jump a trend in etching. None has been checked against a measurement. RPBE, rev-vdW-DF2 and HSE06 are single points on the r²SCAN+rVV10 structures and lattice, and of those only rev-vdW-DF2 has dispersion. The cell keeps the untreated lattice, so a modified layer can be strained. Energies have no zero-point, thermal or spin–orbit terms, and none is a barrier."], "members": [{"member": "1.4 per nm², or 1/8 for each (1×1) cell of the unreconstructed face", "note": "Bonds cut: 3 Mo–S and 6 Mo–Cl. It had none of its 2 ligands, and took 2 from other atoms.", "r²SCAN+rVV10": 7.34, "RPBE": 4.68, "rev-vdW-DF2": 6.72, "HSE06": 6.76}, {"member": "2.9 per nm², or 1/4 for each (1×1) cell of the unreconstructed face", "note": "Bonds cut: 3 Mo–S and 6 Mo–Cl. It had none of its 2 ligands, and took 2 from other atoms.", "r²SCAN+rVV10": 6.4, "RPBE": 3.98, "rev-vdW-DF2": 5.95, "HSE06": 5.65}, {"member": "5.7 per nm², or 1/2 for each (1×1) cell of the unreconstructed face", "note": "Bonds cut: 3 Mo–S and 6 Mo–Cl. It had none of its 2 ligands, and took 2 from other atoms. Its own record lists a doubt.", "r²SCAN+rVV10": 8.26, "RPBE": 5.4, "rev-vdW-DF2": 7.66, "HSE06": 7.41}, {"member": "8.6 per nm², or 3/4 for each (1×1) cell of the unreconstructed face", "note": "Bonds cut: 3 Mo–S and 6 Mo–Cl. It had none of its 2 ligands, and took 2 from other atoms. With the rest in its lowest known form it would be 8.31 eV in r²SCAN+rVV10, by a run with a doubt. Its own record lists a doubt.", "r²SCAN+rVV10": 8.52, "RPBE": 5.37, "rev-vdW-DF2": 7.5, "HSE06": 7.96}], "agreement": {"margin": 0.03, "all methods": {"on_each_member's_sign": {"agree": 4, "disagree": 0}, "on_each_pair's_order": {"agree": 5, "disagree": 1}}, "RPBE against r²SCAN+rVV10": {"on_each_member's_sign": {"agree": 4, "disagree": 0}, "on_each_pair's_order": {"agree": 5, "disagree": 0, "too_close_to_tell": 1}, "mean_difference": -2.77, "mean_absolute_difference_as_percent_of_the_mean_size": 36.3, "mean_absolute_difference_in_changes_between_members_as_percent_of_their_mean_size": 32.8}, "rev-vdW-DF2 against r²SCAN+rVV10": {"on_each_member's_sign": {"agree": 4, "disagree": 0}, "on_each_pair's_order": {"agree": 5, "disagree": 1}, "mean_difference": -0.672, "mean_absolute_difference_as_percent_of_the_mean_size": 8.8, "mean_absolute_difference_in_changes_between_members_as_percent_of_their_mean_size": 23.8}, "HSE06 against r²SCAN+rVV10": {"on_each_member's_sign": {"agree": 4, "disagree": 0}, "on_each_pair's_order": {"agree": 6, "disagree": 0}, "mean_difference": -0.685, "mean_absolute_difference_as_percent_of_the_mean_size": 9.0, "mean_absolute_difference_in_changes_between_members_as_percent_of_their_mean_size": 14.3}}}, {"quantity": "the energy to take off MoCl₅(g), in eV", "methods_and_checks": ["r²SCAN+rVV10. Each value is one local removal from the lowest structure that a search found, with ligands from within 5 Å. What stays behind was only relaxed, so a value is an upper bound, and can jump by several eV between members with the atom that was within reach and how well its hole heals. All the methods share those structures, so their agreement doesn't make such a jump a trend in etching. None has been checked against a measurement. RPBE, rev-vdW-DF2 and HSE06 are single points on the r²SCAN+rVV10 structures and lattice, and of those only rev-vdW-DF2 has dispersion. The cell keeps the untreated lattice, so a modified layer can be strained. Energies have no zero-point, thermal or spin–orbit terms, and none is a barrier."], "members": [{"member": "5.7 per nm², or 1/2 for each (1×1) cell of the unreconstructed face", "note": "Bonds cut: 14 Mo–Cl and 5 Mo–S. It had 1 of its 5 ligands, and took 4 from other atoms. Its own record lists a doubt.", "r²SCAN+rVV10": 12.15, "RPBE": 7.05, "rev-vdW-DF2": 11.13, "HSE06": 11.35}, {"member": "8.6 per nm², or 3/4 for each (1×1) cell of the unreconstructed face", "note": "Bonds cut: 3 Mo–S and 12 Mo–Cl. It had 3 of its 5 ligands, and took 2 from other atoms.", "r²SCAN+rVV10": 8.96, "RPBE": 4.31, "rev-vdW-DF2": 8.1, "HSE06": 7.95}, {"member": "11.5 per nm², or 1 for each (1×1) cell of the unreconstructed face", "note": "Bonds cut: 3 Mo–S and 12 Mo–Cl. It had 3 of its 5 ligands, and took 2 from other atoms. Its own record lists a doubt.", "r²SCAN+rVV10": 10.14, "RPBE": 5.12, "rev-vdW-DF2": 9.1, "HSE06": 9.02}], "agreement": {"margin": 0.03, "all methods": {"on_each_member's_sign": {"agree": 3, "disagree": 0}, "on_each_pair's_order": {"agree": 3, "disagree": 0}}, "RPBE against r²SCAN+rVV10": {"on_each_member's_sign": {"agree": 3, "disagree": 0}, "on_each_pair's_order": {"agree": 3, "disagree": 0}, "mean_difference": -4.92, "mean_absolute_difference_as_percent_of_the_mean_size": 47.3, "mean_absolute_difference_in_changes_between_members_as_percent_of_their_mean_size": 14.1}, "rev-vdW-DF2 against r²SCAN+rVV10": {"on_each_member's_sign": {"agree": 3, "disagree": 0}, "on_each_pair's_order": {"agree": 3, "disagree": 0}, "mean_difference": -0.973, "mean_absolute_difference_as_percent_of_the_mean_size": 9.3, "mean_absolute_difference_in_changes_between_members_as_percent_of_their_mean_size": 5.6}, "HSE06 against r²SCAN+rVV10": {"on_each_member's_sign": {"agree": 3, "disagree": 0}, "on_each_pair's_order": {"agree": 3, "disagree": 0}, "mean_difference": -0.977, "mean_absolute_difference_as_percent_of_the_mean_size": 9.4, "mean_absolute_difference_in_changes_between_members_as_percent_of_their_mean_size": 10.0}}}]}